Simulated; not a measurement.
{"material": "Pna2₁ BiInO₃(100) on F-43m CdTe(110)", "family": "junctions of semiconductors and insulators", "design": {"substrate": "CdTe", "film": "BiInO3", "fit": 1}, "method": "One abrupt interface between two stoichiometric slabs in vacuum, at 0 K, with the film strained to the substrate. Indices are on the axes of each space group's standard setting. Each crystal was relaxed beforehand in r²SCAN+rVV10 in VASP. The learned potential PET-MAD ranked its faces and endings, and with D3 chose the arrangement, and but for magnetic metals and some other magnets set the film's thinning and inner displacements and each slab's far face, which DFT holds as they are. r²SCAN+rVV10 in our DFT code (PAW, 480 eV, dipole correction) relaxed up to 6 Å on each side of the interface, and the same atoms of each slab alone, for up to three pairs of endings. The values are those of the pair with the highest work of separation less the cost of its two cuts, which is the potential's less what the bare slabs gain in DFT. Band edges are those of the unstrained bulk crystals in HSE06, plus any spin–orbit shift, lined up by the atoms' potentials in each slab's middle, and followed to the interface along any field there. The spin–orbit shifts of BiInO₃ are HSE06's own, on that build. They're how far the whole zone's edges move, against the mean potential, when the coupling is turned on. The spin–orbit shifts of CdTe are from r²SCAN in VASP.", "check_against_measurements": {"summary": "The valence offsets were compared with published measurements on 103 pairs, whatever face was measured, and the conduction offsets on 40, many of them derived from measured gaps. They were 0.91 and 0.93 eV off (root mean square). Half of the valence offsets were within 0.38 eV, but 19 missed by over 1 eV, and the worst by 3.9 eV. Sorted afterwards, those with a face that is said to be made neutral by a partly filled plane, or with a warning of a field, did no better than predicting no change, and those with a gap of over 6 eV were about 1.2 eV off. The work and the dipole are unchecked. About a fifth of the library was added after this comparison: most of its magnets, ordered alloys and semimetals, every crystal of over 24 atoms, and those with Pr, Nd or a noble gas.", "properties": {"valence offset": {"bar": "missed, with a mean error in a change of 0.92 eV, against a bar of 0.35 and 1.76 for predicting no change", "least_change_taken_as_resolved": "0.95 eV"}, "conduction offset": {"bar": "missed, with a mean error in a change of 0.70 eV, against a bar of 0.35 and 1.42 for predicting no change", "least_change_taken_as_resolved": "0.95 eV"}}}, "known_limit": "Our DFT code often warns that a k-mesh, which is shifted off Γ, lacks the crystal's symmetry. For 107 bulk crystals with that warning, the HSE06 gaps were within 0.1 eV of VASP's. Its effect on the slabs is untested.", "warnings": ["Nothing tests how far the two crystals would react in time, or whether this interface could be grown. Other faces, endings or oxygen contents can give very different values."], "caution": "Some of these results are doubtful; see the notes after them.", "substrate": {"formula": "CdTe", "space_group": "F-43m", "lattice_lengths_A": [6.527, 6.527, 6.527], "face": "(110)", "cells_in_the_ending": 1, "outer_planes_before_relaxing": "CdTe, CdTe at 2.3 Å", "on_the_relaxed_bare_face": "each element's outermost atom lies at a depth of 0.0 Å for Te and 0.8 Å for Cd", "hse06_gap_eV": 1.29, "r2scan_rvv10_gap_without_spin_orbit_coupling_eV": 1.17, "spin_orbit_coupling_included": true, "bare_ionisation_energy_eV": 5.45, "bare_electron_affinity_eV": 4.16}, "film": {"formula": "BiInO3", "space_group": "Pna2_1", "lattice_lengths_A": [5.972, 5.618, 8.322], "face": "(100)", "cells_in_the_ending": 1, "outer_planes_before_relaxing": "O₂, BiO at 0.9 Å, In₂O at 1.3 Å, Bi at 1.6 Å", "on_the_relaxed_bare_face": "each element's outermost atom lies at a depth of 0.0 Å for O, 0.5 Å for Bi and 1.1 Å for In", "note": "The lattice lengths are the unstrained crystal's, and the bare levels the strained film's.", "hse06_gap_eV": 3.68, "r2scan_rvv10_gap_without_spin_orbit_coupling_eV": 3.42, "spin_orbit_coupling_included": true, "bare_ionisation_energy_eV": 6.76, "bare_electron_affinity_eV": 3.08}, "fit": "2 cells of BiInO₃(100) on 3 of CdTe(110), with [001] along [1-1-2], in 90.4 Å² and 200 atoms; the film is strained by +0.6% and −4.0% in the plane and +1.5% along its normal", "values": {"valence_offset_eV": -1.66, "conduction_offset_eV": 0.72, "work_of_separation_J_per_m2": 0.46, "shortest_distance_across_A": 2.21, "interface_dipole_eV": -0.36, "alignment": "straddling (type I), with the lower conduction edge in CdTe and the higher valence edge in CdTe"}, "standard_errors": {}, "definitions": {"valence_offset_eV": "The film's valence edge less the substrate's.", "conduction_offset_eV": "The film's conduction edge less the substrate's.", "work_of_separation_J_per_m2": "The energy to part the interface into two relaxed slabs, with the film still strained.", "shortest_distance_across_A": "The shortest distance between an atom of the substrate and one of the film.", "interface_dipole_eV": "How far joining raises the film's levels against the substrate's, from where a common vacuum level puts them."}, "search": ["the learned potential PET-MAD, with D3's dispersion, relaxed 32 placings, and has a work of separation of 0.46 J/m² for this one", "CdTe ends, before relaxing and in one cell of its face, in CdTe, CdTe at 2.3 Å", "BiInO₃ ends, before relaxing and in one cell of its face, in O₂, BiO at 0.9 Å, In₂O at 1.3 Å, Bi at 1.6 Å"], "other_endings": [], "bonding": "shortest distance across 2.21 Å (O–Cd, the film's atom first); contacts within 1.17 times their covalent radii and 0.7 Å of both atoms' shortest: O–Cd 2.2 per nm² at 2.21–2.24 Å, In–Te 1.1 per nm² at 3.08 Å, Bi–Te 1.1 per nm² at 3.20 Å", "structure": {"cell_A": [[4.615, 6.527, 0.0], [-9.23, 6.527, 0.0], [0.0, 0.0, 57.6]], "symbols": "Cd Te Cd Te Cd Te Cd Te Cd Te Cd Te Cd Te Cd Te Cd Te Cd Te Cd Te Cd Te Cd Te Cd Te Cd Te Cd Te Cd Te Cd Te Cd Te Cd Te Cd Te Cd Te Cd Te Cd Te Cd Te Cd Te Cd Te Cd Te Cd Te Cd Te O O Bi O In In O Bi O O O O Bi O In In O Bi O O O O Bi O In In O Bi O O O O Bi O In In O Bi O O O O Bi O In In O Bi O O O O Bi O In In O Bi O O O O Bi O In In O Bi O O O O Bi O In In O Bi O O O O Bi O In In O Bi O O O O Bi O In In O Bi O O O O Bi O In In O Bi O O O O Bi O In In O Bi O O O O Bi O In In O Bi O O O O Bi O In In O Bi O O", "substrate_atoms": 60, "positions_from_the_learned_potential_A": [[-2.31, 10.26, 7.98], [-4.62, 11.57, 7.18], [-4.62, 6.46, 9.6], [-2.31, 8.11, 9.73], [-2.31, 9.79, 11.99], [-4.62, 11.42, 11.99], [-4.62, 13.05, 14.3], [-2.31, 8.16, 14.3], [-2.31, 9.79, 16.6], [-4.62, 11.42, 16.6], [-4.62, 6.53, 18.91], [-2.31, 8.16, 18.91], [-2.31, 9.79, 21.22], [-4.62, 11.42, 21.22], [-4.62, 6.53, 23.53], [-2.31, 8.16, 23.53], [-2.47, 9.89, 25.78], [-4.64, 11.65, 26.02], [-4.48, 6.33, 28.08], [-2.28, 8.04, 27.86], [2.3, 3.73, 7.98], [-0.0, 5.04, 7.18], [-4.62, 12.99, 9.6], [-6.93, 8.11, 9.73], [2.31, 3.26, 11.99], [0.0, 4.9, 11.99], [0.0, 6.53, 14.3], [-6.92, 8.16, 14.3], [2.31, 3.26, 16.6], [0.0, 4.9, 16.6], [0.0, 0.0, 18.91], [-6.92, 8.16, 18.91], [-6.92, 9.79, 21.22], [0.0, 4.9, 21.22], [0.0, 0.0, 23.53], [-6.92, 8.16, 23.53], [-6.68, 9.7, 25.94], [0.13, 4.71, 25.69], [-0.02, 0.52, 28.28], [-6.64, 8.14, 28.29], [-2.31, 3.73, 7.98], [-4.62, 5.04, 7.18], [-0.0, 6.46, 9.6], [2.3, 8.11, 9.73], [-2.31, 3.26, 11.99], [-4.62, 4.9, 11.99], [-4.62, 6.53, 14.3], [2.31, 8.16, 14.3], [-2.31, 3.26, 16.6], [-4.62, 4.9, 16.6], [0.0, 6.53, 18.91], [2.31, 8.16, 18.91], [-2.31, 3.26, 21.22], [-4.62, 4.9, 21.22], [0.0, 6.53, 23.53], [2.31, 8.16, 23.53], [-2.33, 3.34, 25.76], [-4.69, 4.84, 25.76], [0.17, 6.92, 27.29], [-2.43, 1.98, 28.16], [1.3, 7.38, 50.42], [-0.71, 4.51, 50.35], [-1.26, 2.17, 49.91], [2.75, 4.2, 49.89], [-0.07, 8.54, 49.36], [-6.87, 8.7, 49.31], [-2.93, 3.32, 49.23], [1.06, 5.46, 49.37], [3.36, 6.86, 48.49], [0.44, 2.67, 48.42], [0.46, 7.65, 47.52], [-1.43, 5.11, 47.38], [-3.5, 3.8, 46.72], [1.73, 4.91, 46.79], [2.28, 6.97, 46.52], [-0.02, 3.73, 46.5], [-1.79, 2.49, 46.18], [-5.71, 10.32, 46.08], [3.99, 6.16, 45.43], [1.07, 2.25, 45.25], [1.07, 7.14, 44.66], [-0.66, 4.43, 44.45], [-1.08, 2.25, 43.77], [2.84, 4.13, 43.73], [-0.04, 8.66, 43.45], [-6.94, 8.64, 43.43], [-2.94, 3.32, 43.15], [1.21, 5.52, 43.1], [3.12, 6.65, 42.43], [0.5, 2.65, 42.22], [0.49, 7.54, 41.63], [-1.49, 5.02, 41.42], [-3.41, 3.89, 40.74], [1.68, 4.95, 40.7], [2.29, 7.01, 40.42], [-0.04, 3.76, 40.4], [-1.78, 2.5, 40.12], [-5.69, 10.4, 40.08], [3.96, 6.06, 39.4], [1.07, 2.25, 39.19], [1.07, 7.14, 38.6], [-0.66, 4.43, 38.38], [-1.08, 2.25, 37.71], [2.84, 4.13, 37.67], [-0.04, 8.66, 37.39], [-6.94, 8.64, 37.37], [-2.94, 3.32, 37.09], [1.21, 5.52, 37.04], [3.12, 6.65, 36.37], [0.5, 2.65, 36.15], [0.49, 7.54, 35.57], [-1.41, 5.08, 35.37], [-3.45, 3.86, 34.73], [1.69, 4.92, 34.63], [2.25, 7.01, 34.32], [-0.04, 3.73, 34.31], [-1.8, 2.52, 34.04], [-5.74, 10.28, 34.1], [4.02, 6.15, 33.44], [1.13, 2.23, 33.21], [1.23, 7.11, 32.32], [-0.53, 4.77, 32.36], [-1.1, 2.03, 31.54], [2.8, 4.17, 31.61], [0.04, 8.73, 31.51], [-6.97, 8.58, 31.32], [-2.83, 3.33, 31.16], [1.08, 5.2, 30.92], [3.62, 6.63, 30.25], [0.53, 3.03, 30.47], [-3.31, 10.64, 50.42], [-5.32, 7.77, 50.35], [-5.88, 5.43, 49.91], [-1.86, 7.47, 49.89], [-4.69, 11.8, 49.36], [-2.26, 5.44, 49.31], [-7.54, 6.58, 49.23], [-3.56, 8.73, 49.37], [-1.25, 10.12, 48.49], [-4.17, 5.93, 48.42], [-4.15, 10.91, 47.52], [-6.05, 8.38, 47.38], [-8.12, 7.06, 46.72], [-2.89, 8.17, 46.79], [-2.33, 10.24, 46.52], [-4.64, 6.99, 46.5], [-6.4, 5.75, 46.18], [-1.1, 7.05, 46.08], [-0.62, 9.42, 45.43], [-3.55, 5.51, 45.25], [-3.55, 10.41, 44.66], [-5.27, 7.69, 44.45], [-5.69, 5.51, 43.77], [-1.78, 7.39, 43.73], [-4.65, 11.92, 43.45], [-2.33, 5.38, 43.43], [-7.55, 6.58, 43.15], [-3.4, 8.79, 43.1], [-1.49, 9.92, 42.43], [-4.12, 5.91, 42.22], [-4.12, 10.81, 41.63], [-6.11, 8.29, 41.42], [-8.02, 7.16, 40.74], [-2.94, 8.21, 40.7], [-2.33, 10.28, 40.42], [-4.65, 7.02, 40.4], [-6.39, 5.76, 40.12], [-1.07, 7.14, 40.08], [-0.66, 9.33, 39.4], [-3.55, 5.51, 39.19], [-3.55, 10.41, 38.6], [-5.27, 7.69, 38.38], [-5.69, 5.51, 37.71], [-1.78, 7.39, 37.67], [-4.65, 11.92, 37.39], [-2.33, 5.38, 37.37], [-7.55, 6.58, 37.09], [-3.4, 8.79, 37.04], [-1.49, 9.92, 36.37], [-4.12, 5.91, 36.15], [-4.12, 10.81, 35.57], [-6.04, 8.36, 35.38], [-8.09, 7.13, 34.72], [-2.92, 8.19, 34.65], [-2.33, 10.27, 34.35], [-4.68, 7.03, 34.32], [-6.43, 5.78, 34.08], [-1.13, 7.03, 34.1], [-0.58, 9.37, 33.46], [-3.42, 5.57, 33.29], [-3.51, 10.35, 32.47], [-5.2, 7.82, 32.3], [-5.66, 5.46, 31.62], [-1.73, 7.38, 31.5], [-4.59, 11.95, 31.56], [-2.43, 5.36, 31.44], [-7.44, 6.47, 31.01], [-3.23, 8.76, 30.82], [-1.39, 9.92, 30.56], [-4.03, 6.02, 30.22]], "relaxed_positions_A": [[-2.31, 10.26, 7.98], [-4.62, 11.57, 7.18], [-4.62, 6.46, 9.6], [-2.31, 8.11, 9.73], [-2.31, 9.79, 11.99], [-4.62, 11.42, 11.99], [-4.62, 13.05, 14.3], [-2.31, 8.16, 14.3], [-2.31, 9.79, 16.6], [-4.62, 11.42, 16.6], [-4.62, 6.53, 18.91], [-2.31, 8.16, 18.91], [-2.31, 9.79, 21.22], [-4.62, 11.42, 21.22], [-4.62, 6.53, 23.53], [-2.31, 8.16, 23.53], [-2.48, 9.85, 25.79], [-4.62, 11.64, 26.02], [-4.49, 6.29, 28.08], [-2.26, 7.99, 27.86], [2.3, 3.73, 7.98], [-0.0, 5.04, 7.18], [-4.62, 12.99, 9.6], [-6.93, 8.11, 9.73], [2.31, 3.26, 11.99], [0.0, 4.9, 11.99], [0.0, 6.53, 14.3], [-6.92, 8.16, 14.3], [2.31, 3.26, 16.6], [0.0, 4.9, 16.6], [0.0, 0.0, 18.91], [-6.92, 8.16, 18.91], [-6.92, 9.79, 21.22], [0.0, 4.9, 21.22], [0.0, 0.0, 23.53], [-6.92, 8.16, 23.53], [-6.67, 9.7, 25.92], [0.15, 4.74, 25.72], [-0.02, 0.53, 28.27], [-6.63, 8.15, 28.29], [-2.31, 3.73, 7.98], [-4.62, 5.04, 7.18], [-0.0, 6.46, 9.6], [2.3, 8.11, 9.73], [-2.31, 3.26, 11.99], [-4.62, 4.9, 11.99], [-4.62, 6.53, 14.3], [2.31, 8.16, 14.3], [-2.31, 3.26, 16.6], [-4.62, 4.9, 16.6], [0.0, 6.53, 18.91], [2.31, 8.16, 18.91], [-2.31, 3.26, 21.22], [-4.62, 4.9, 21.22], [0.0, 6.53, 23.53], [2.31, 8.16, 23.53], [-2.32, 3.37, 25.72], [-4.7, 4.82, 25.74], [0.23, 6.95, 27.32], [-2.39, 2.06, 28.15], [1.28, 7.37, 50.43], [-0.73, 4.5, 50.35], [-1.28, 2.16, 49.92], [2.73, 4.2, 49.89], [-0.09, 8.53, 49.36], [-6.89, 8.7, 49.31], [-2.95, 3.31, 49.24], [1.04, 5.46, 49.37], [3.34, 6.85, 48.5], [0.42, 2.66, 48.43], [0.44, 7.64, 47.52], [-1.45, 5.11, 47.38], [-3.52, 3.79, 46.73], [1.71, 4.9, 46.8], [2.26, 6.97, 46.52], [-0.04, 3.72, 46.51], [-1.81, 2.48, 46.18], [-5.73, 10.31, 46.08], [3.97, 6.15, 45.43], [1.05, 2.24, 45.25], [1.05, 7.14, 44.66], [-0.68, 4.42, 44.45], [-1.09, 2.24, 43.78], [2.82, 4.12, 43.73], [-0.05, 8.65, 43.45], [-6.96, 8.64, 43.44], [-2.96, 3.31, 43.15], [1.19, 5.52, 43.11], [3.1, 6.65, 42.43], [0.48, 2.64, 42.22], [0.47, 7.54, 41.64], [-1.51, 5.02, 41.42], [-3.43, 3.89, 40.74], [1.66, 4.94, 40.7], [2.27, 7.01, 40.42], [-0.06, 3.75, 40.4], [-1.8, 2.49, 40.12], [-5.71, 10.4, 40.08], [3.94, 6.06, 39.4], [1.05, 2.24, 39.19], [1.05, 7.14, 38.6], [-0.68, 4.42, 38.39], [-1.09, 2.24, 37.72], [2.82, 4.12, 37.67], [-0.05, 8.65, 37.39], [-6.96, 8.64, 37.37], [-2.96, 3.31, 37.09], [1.19, 5.52, 37.05], [3.1, 6.65, 36.37], [0.48, 2.64, 36.16], [0.47, 7.54, 35.57], [-1.4, 5.09, 35.39], [-3.47, 3.84, 34.72], [1.68, 4.91, 34.64], [2.24, 7.0, 34.32], [-0.05, 3.72, 34.31], [-1.82, 2.52, 34.05], [-5.76, 10.25, 34.11], [4.01, 6.16, 33.43], [1.15, 2.24, 33.23], [1.23, 7.11, 32.32], [-0.54, 4.78, 32.38], [-1.12, 2.0, 31.51], [2.77, 4.17, 31.6], [0.02, 8.72, 31.52], [-6.99, 8.57, 31.32], [-2.84, 3.32, 31.16], [1.04, 5.19, 30.93], [3.61, 6.62, 30.23], [0.51, 3.03, 30.48], [-3.33, 10.64, 50.43], [-5.34, 7.77, 50.35], [-5.9, 5.43, 49.92], [-1.88, 7.46, 49.89], [-4.71, 11.8, 49.36], [-2.28, 5.43, 49.31], [-7.56, 6.58, 49.24], [-3.58, 8.72, 49.37], [-1.27, 10.12, 48.5], [-4.19, 5.92, 48.43], [-4.17, 10.91, 47.52], [-6.07, 8.37, 47.38], [-8.14, 7.06, 46.73], [-2.91, 8.16, 46.8], [-2.35, 10.23, 46.52], [-4.66, 6.99, 46.51], [-6.42, 5.74, 46.18], [-1.12, 7.05, 46.08], [-0.64, 9.42, 45.43], [-3.57, 5.5, 45.25], [-3.57, 10.4, 44.66], [-5.29, 7.68, 44.45], [-5.71, 5.5, 43.78], [-1.8, 7.39, 43.73], [-4.67, 11.91, 43.45], [-2.35, 5.38, 43.44], [-7.57, 6.57, 43.15], [-3.42, 8.78, 43.11], [-1.51, 9.91, 42.43], [-4.14, 5.91, 42.22], [-4.14, 10.8, 41.64], [-6.12, 8.28, 41.42], [-8.04, 7.15, 40.74], [-2.96, 8.2, 40.7], [-2.35, 10.27, 40.42], [-4.67, 7.02, 40.4], [-6.41, 5.76, 40.12], [-1.09, 7.13, 40.08], [-0.68, 9.32, 39.4], [-3.57, 5.5, 39.19], [-3.57, 10.4, 38.6], [-5.29, 7.68, 38.39], [-5.71, 5.5, 37.72], [-1.8, 7.39, 37.67], [-4.67, 11.91, 37.39], [-2.35, 5.38, 37.37], [-7.57, 6.57, 37.09], [-3.42, 8.78, 37.05], [-1.51, 9.91, 36.37], [-4.14, 5.91, 36.16], [-4.14, 10.8, 35.57], [-6.04, 8.36, 35.4], [-8.11, 7.11, 34.7], [-2.93, 8.18, 34.66], [-2.35, 10.26, 34.35], [-4.69, 7.02, 34.32], [-6.44, 5.77, 34.1], [-1.16, 6.99, 34.12], [-0.59, 9.39, 33.45], [-3.39, 5.58, 33.31], [-3.52, 10.36, 32.47], [-5.23, 7.83, 32.33], [-5.69, 5.44, 31.61], [-1.75, 7.38, 31.5], [-4.62, 11.93, 31.56], [-2.45, 5.35, 31.43], [-7.46, 6.47, 31.02], [-3.24, 8.76, 30.81], [-1.4, 9.94, 30.56], [-4.06, 6.02, 30.23]], "largest_force_eV_per_A": 0.05}, "notes_on_the_results": {"warnings": ["The comparison with measurements had no search of the whole zone, and took every spin–orbit shift from r²SCAN, so it doesn't test how the edges of BiInO₃ are found here."]}, "run_times": ["structure search with the learned potential PET-MAD and D3 (200 atoms): 1,019 s on 16 vCPUs (AMD EPYC).", "r²SCAN+rVV10 potentials and edges of a bulk crystal in our DFT code, 2 runs (2 to 20 atoms): 4 to 10 s each on 16 vCPUs (AMD EPYC).", "HSE06 band edges of a bulk crystal in our DFT code (2 atoms): 9 s on 16 vCPUs (AMD EPYC).", "HSE06 band edges of a bulk crystal in our DFT code (20 atoms): 13 s on 60 vCPUs (AMD EPYC).", "r²SCAN+rVV10 relaxation of a slab in our DFT code, 3 runs (60 to 200 atoms): 24 to 778 s each on 16 vCPUs (AMD EPYC, Intel Xeon).", "r²SCAN+rVV10 single point of a slab in our DFT code, 3 runs (60 to 200 atoms): 40 to 520 s each on 16 vCPUs (AMD EPYC).", "HSE06 band edges of CdTe, at listed points and over the zone, in our DFT code (2 atoms): 10 s on 16 vCPUs (AMD EPYC).", "HSE06 band edges of BiInO₃, at listed points and over the zone, in our DFT code (20 atoms): 39 s on 16 vCPUs (Intel Xeon).", "HSE06 band edges of BiInO₃ over the zone, without and with spin–orbit coupling, each started from r²SCAN, in our DFT code (20 atoms): 426 s on 16 vCPUs (Intel Xeon)."]}